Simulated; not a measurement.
{"series": "Local modes of F_i–O_i(-1) across hosts", "what_changes": "the host", "about": "These values are gathered from the members' own records, and the series may have further members that aren't given here. A pair of members is compared in the methods that have both. The methods disagree on it if two put it in opposite orders, each by more than any stated margin, and it's otherwise too close to tell if one is within that margin. Signs are counted likewise. A percentage is null where the mean size is within the margin. Agreement between methods doesn't show that they're right.", "quantities": [{"quantity": "the harmonic wavenumber of the highest local vibrational mode of the defect's light atoms and their neighbours, in cm⁻¹", "methods_and_checks": ["Plane-wave PAW DFT in VASP, by finite displacements, in cells of 64 to 224 sites. Each method relaxes the defect itself, on one fixed lattice. A mode counts as local only outside the host's phonon bands, so a defect with none may still vibrate faster than one whose mode lies in a gap between them. Another method's value is for the mode that is highest in r²SCAN, though it may not be that method's own highest. It's r²SCAN's value times their ratio, which may be from a smaller cell or fewer k-points. A small v is a vacancy. For modes of heavier atoms, r²SCAN passed a check against 45 measured lines in semiconductors, with none in an oxide. It found no mode for one. Its harmonic values of the rest were 2.0% off on average and 9% at worst, and its changes between defects in one host were 8% off, with the right sign in 269 of the 270 that were over 3%. HSE06 was about 2% off, and PBEsol and RPBE 3 to 4% too low."], "members": [{"member": "4H-SiC", "note": "In r²SCAN it lies 23% above the host's phonon bands. The light atom with the largest share is O (56%), which is nearest to C at 1.43 Å and Si at 1.63 Å.", "r²SCAN": 1172.0, "HSE06": 1219.0, "PBEsol": 1159.0, "RPBE": 1141.0}, {"member": "SiGe, ordered as zinc blende (the real alloy is random)", "note": "In r²SCAN it lies 126% above the host's phonon bands. The light atom with the largest share is O (73%), which is nearest to Si at 1.63 Å and Ge at 1.81 Å.", "r²SCAN": 939.0, "HSE06": 950.0, "PBEsol": 900.0, "RPBE": 896.0}, {"member": "germanium", "note": "In r²SCAN it lies 176% above the host's phonon bands. The light atom with the largest share is O (91%), which is nearest to Ge at 1.78 Å and Ge at 1.78 Å.", "r²SCAN": 818.0, "HSE06": 839.0, "PBEsol": 772.0, "RPBE": 755.0}, {"member": "silicon", "note": "In r²SCAN it lies 91% above the host's phonon bands. The light atom with the largest share is O (77%), which is nearest to Si at 1.65 Å and Si at 1.65 Å.", "r²SCAN": 989.0, "HSE06": 1000.0, "PBEsol": 945.0, "RPBE": 942.0}], "agreement": {"margin": 10.0, "all methods": {"on_each_member's_sign": {"agree": 4, "disagree": 0}, "on_each_pair's_order": {"agree": 6, "disagree": 0}}, "HSE06 against r²SCAN": {"on_each_member's_sign": {"agree": 4, "disagree": 0}, "on_each_pair's_order": {"agree": 6, "disagree": 0}, "mean_difference": 22.5, "mean_absolute_difference_as_percent_of_the_mean_size": 2.3, "mean_absolute_difference_in_changes_between_members_as_percent_of_their_mean_size": 10.6}, "PBEsol against r²SCAN": {"on_each_member's_sign": {"agree": 4, "disagree": 0}, "on_each_pair's_order": {"agree": 6, "disagree": 0}, "mean_difference": -35.5, "mean_absolute_difference_as_percent_of_the_mean_size": 3.6, "mean_absolute_difference_in_changes_between_members_as_percent_of_their_mean_size": 9.4}, "RPBE against r²SCAN": {"on_each_member's_sign": {"agree": 4, "disagree": 0}, "on_each_pair's_order": {"agree": 6, "disagree": 0}, "mean_difference": -46.0, "mean_absolute_difference_as_percent_of_the_mean_size": 4.7, "mean_absolute_difference_in_changes_between_members_as_percent_of_their_mean_size": 9.0}}}]}